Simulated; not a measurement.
{"formula": "Sc3Ir3Ge2Si", "space_group": "P-62m", "property": "Bader charges", "method": {"name": "r²SCAN, with Bader's analysis of the density", "program": "our DFT code", "known_error": "In our tests on over 100 crystals, our DFT code's and VASP's mean charges of an element differed by 0.01 e in the median, and by about 0.3 e at most, in perchlorates, where our DFT code's match a calculation with all the electrons."}, "notes": ["A Bader charge is not an oxidation state: in a salt it's usually smaller, and in an alloy it also counts how the atoms share the space.", "Our own script averages the atoms' charges, and gives any maximum of the density on a bond between two like atoms of a non-metal or metalloid to those atoms.", "Electrons between the atoms, as in an electride, count as an atom's unless the density has a maximum there.", "The values leave out spin–orbit coupling."], "values": {"mean_charges_e": {"Sc": 1.62, "Ir": -1.32, "Ge": -0.84, "Si": 0.75}, "mean_basin_volumes_Å3": {"Sc": 10.2, "Ir": 21.8, "Ge": 18.9, "Si": 10.7}}, "structure": {"cell": {"a": 6.645, "c": 3.779}, "sites": [["Sc", "3f", 0.414, 0, 0], ["Ir", "3g", 0.7589, 0, 0.5], ["Ge", "2d", "1/3", "2/3", 0.5], ["Si", "1a", 0, 0, 0]], "relaxed_in": "r²SCAN", "starting_structure": "a guess, made by putting other elements into another crystal's structure, and relaxing or resizing it with learned potentials"}, "ground_state": {"method": "r²SCAN", "program": "our DFT code", "energy_above_hull_meV_per_atom": 0, "magnetic_order": "none"}, "run_times": {"this_property": ["Our DFT code, r²SCAN single point with Bader charges (9 atoms, 832 k-points): 33 s on 4 vCPUs (AMD EPYC)."]}}